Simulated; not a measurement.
{"property": "how strain changes a point defect's energies", "host": "diamond", "formula": "C", "defect": "O on a site of C paired with Sn on a site of C", "symbol": "O_C–Sn_C", "method": "Plane-wave PAW DFT, in a supercell of 256 sites with one k-point away from Γ, Gaussian smearing of 0.01 eV and no symmetry, at 0 K and without vibrations, dispersion or spin–orbit coupling. Each charge starts from its own lowest site, structure and spin, which a search of many sites, rebonded shapes and random moves had found in r²SCAN and HSE06, without strain and with an older build. At the charge -1 the start is instead a lower state that another HSE06 run had found. Other low shapes or spins were tried again here, and any that came lower was taken. HSE06 relaxed the atoms to 0.005 eV/Å without strain, and to 0.01 at each strain of the series. DD-r²SCAN and r²SCAN each moved the atoms again, without strain. Each method has its own lattice and elastic constants, and its cutoff's middle is 510 eV in HSE06, 570 eV in DD-r²SCAN and 570 eV in r²SCAN. DD-r²SCAN is a dielectric-dependent global hybrid on r²SCAN, whose 17.3% of exact exchange is the inverse of r²SCAN's optical permittivity. G₀W₀ gives only the slope of the host's gap, on r²SCAN's orbitals and lattice and among 6×6×6 k-points. Each relaxed cell was searched for lower electronic states, with an open shell's net spin held. A strained one starts from the unstrained structure and magnetic order, so another form may come lower under strain. Dipoles come from the stress less the perfect supercell's, averaged over the defect's own symmetry. Charged formation energies have Kumagai and Oba's correction, with r²SCAN's static permittivity and its slope in the strain. Their dipoles take the band edge's own slope, in place of the program's estimated offset.", "known_error": "Against measurements, and as a share of their mean size, HSE06 missed the volumes of 12 dopants in Si, Ge, GaAs and diamond by 20% on average, the pressure shifts of 16 levels in Si, Ge, GaAs and InP by 19%, and the traceless dipoles of 6 defects in Si and diamond by 26%, with every clear sign right. Most of those levels' shifts are largely the band's own. No other host was checked, and so no oxide or nitride.", "definitions": "Strain and stress are positive in tension. The conventional cell's a lies along x and its b in the plane of x and y, and tensors are listed as xx, yy, zz, yz, xz and xy. The elastic dipole is minus the formation energy's slope in the strain, with the atoms' chemical potentials fixed. The relaxation volume is that energy's slope in the pressure, where 1 Å³ is 6.24 meV/GPa. It's the crystal's change of volume at a fixed number of sites. An atom's listed neighbours are only its nearest, and may leave out bonds that are over about a tenth longer. A charged defect's values depend on where its electrons go, and have the Fermi level tied to the valence band's top unless they name the conduction band. Where a strain splits either edge, dipoles and slopes take its mean, while the series takes the highest valence state and the lowest conduction one. Under biaxial strain the crystal is a film on the named plane with a free face, and under uniaxial stress a bar along the named direction with free sides, both by linear elasticity. Slopes are for the printed orientation under each equivalent plane or direction. The series takes at each sign the one that lowers the energy most, as if the defect could turn. Each charge is oriented and turned by itself, so the difference of two charges' printed slopes needn't be a level's.", "notes": ["At the charge -1 the O has left its site for the middle of a C–C bond, and the other guest has moved towards the emptied site, so the pair's name fits poorly.", "By the search and further runs it can also take the charge -2 and +2, at which it wasn't strained."], "host_crystal": {"space_group": "Fd-3m", "a_b_c_Å": {"HSE06": [3.546, 3.546, 3.546], "DD-r²SCAN": [3.546, 3.546, 3.546], "r²SCAN": [3.56, 3.56, 3.56]}, "volume_per_atom_Å3": {"HSE06": 5.57, "DD-r²SCAN": 5.57, "r²SCAN": 5.64}, "bulk_modulus_GPa": {"HSE06": 470, "DD-r²SCAN": 471, "r²SCAN": 451}, "elastic_constants_in_HSE06_GPa": {"C11": 1138, "C12": 137, "C44": 609}, "band_gap_eV": {"HSE06": 5.33, "DD-r²SCAN": 5.62, "r²SCAN": 4.36}, "gap_under_pressure_meV_per_GPa": {"HSE06": 5.3, "DD-r²SCAN": 5.5, "r²SCAN": 5.2, "G₀W₀": 6.2}, "dipole_to_add_per_unit_charge_for_the_conduction_band_in_HSE06_eV": [2.5, 2.5, 2.5, 0.0, 0.0, 0.0]}, "states": [{"charge": 1, "net_spin_μB": 1, "structure_in_HSE06": {"point_group_within_0.04_Å": "m", "in_words": "One Sn has 3 C at 1.88 to 1.92 Å and 1 O at 1.88 Å, and lies on a site of C, which in the perfect crystal has 4 neighbours at a mean 1.53 Å. One O has 2 C at 1.44 Å and 1 Sn at 1.88 Å, and lies 0.52 Å from a site of C, which in the perfect crystal has 4 neighbours at a mean 1.53 Å. The host's other largest moves are C by 0.34 Å and C by 0.34 Å. The largest moments, in μB, are 0.48 on C.", "nearest_atoms_Å": ["Sn -0.45 0.69 -0.45", "O 0.45 -0.69 0.45", "C 1.29 -1.26 -0.58", "C -0.58 -1.26 1.29", "C 0.57 1.77 -1.60", "C -1.60 1.77 0.57", "C -1.57 -0.38 -1.57", "C 1.38 0.91 1.38"]}, "Bader_charges_and_volumes_in_HSE06": "Sn +1.89 e and 9.7 Å³; O -1.18 e and 6.9 Å³", "elastic_dipole_eV": {"HSE06": [45.7, 66.9, 45.7, 9.5, -5.6, 9.5], "DD-r²SCAN": [46.4, 67.8, 46.4, 9.7, -5.7, 9.7], "r²SCAN": [45.5, 66.4, 45.5, 9.5, -5.8, 9.5]}, "relaxation_volume_Å3": {"HSE06": 18.0, "DD-r²SCAN": 18.2, "r²SCAN": 18.6}, "relaxation_volume_with_the_Fermi_level_at_the_conduction_band_Å3": {"HSE06": 18.8, "DD-r²SCAN": 19.1, "r²SCAN": 19.5}, "slopes_of_the_formation_energy": {"meV_per_%_of_biaxial_strain": {"(0 0 1), (1 0 0)": {"HSE06": -1017, "DD-r²SCAN": -1039, "r²SCAN": -1021}, "(0 1 0)": {"HSE06": -754, "DD-r²SCAN": -777, "r²SCAN": -767}}, "meV_per_%_of_strain_under_uniaxial_stress": {"[1 1 0], [0 1 1]": {"HSE06": -600, "DD-r²SCAN": -613, "r²SCAN": -600}, "[1 -1 0], [0 1 -1]": {"HSE06": -407, "DD-r²SCAN": -416, "r²SCAN": -408}, "[1 0 -1]": {"HSE06": -429, "DD-r²SCAN": -442, "r²SCAN": -437}, "[1 0 1]": {"HSE06": -317, "DD-r²SCAN": -327, "r²SCAN": -319}}}}, {"charge": 0, "net_spin_μB": 0, "structure_in_HSE06": {"point_group_within_0.04_Å": "m", "in_words": "One Sn has 1 O at 1.88 Å, 3 C at 1.89 to 2.01 Å and 1 C at 2.23 Å, and lies 0.35 Å from a site of C, which in the perfect crystal has 4 neighbours at a mean 1.53 Å. One O lies between the sites, with 2 C at 1.39 Å and 1 Sn at 1.88 Å. A site of C, which in the perfect crystal has 4 neighbours at a mean 1.53 Å, is empty, with 1 Sn at 1.27 Å and 3 C at 1.71 to 1.73 Å from its middle. The host's other largest moves are C by 0.34 Å and C by 0.34 Å.", "nearest_atoms_Å": ["Sn -0.45 0.83 -0.45", "O 0.25 -0.77 0.25", "C 1.13 -1.19 -0.74", "C -0.74 -1.19 1.13", "C 1.12 1.04 1.12", "C 0.40 1.91 -1.76", "C -1.76 1.91 0.40", "C -1.66 -0.21 -1.66"]}, "Bader_charges_and_volumes_in_HSE06": "Sn +1.93 e and 9.4 Å³; O -1.29 e and 6.7 Å³", "elastic_dipole_eV": {"HSE06": [38.9, 77.9, 38.9, 9.3, -10.7, 9.3], "DD-r²SCAN": [39.3, 79.2, 39.3, 9.5, -11.0, 9.5], "r²SCAN": [38.7, 77.6, 38.7, 9.2, -10.8, 9.2]}, "relaxation_volume_Å3": {"HSE06": 17.7, "DD-r²SCAN": 17.9, "r²SCAN": 18.3}, "slopes_of_the_formation_energy": {"meV_per_%_of_biaxial_strain": {"(0 0 1), (1 0 0)": {"HSE06": -1075, "DD-r²SCAN": -1098, "r²SCAN": -1079}, "(0 1 0)": {"HSE06": -591, "DD-r²SCAN": -611, "r²SCAN": -606}}, "meV_per_%_of_strain_under_uniaxial_stress": {"[1 1 0], [0 1 1]": {"HSE06": -626, "DD-r²SCAN": -639, "r²SCAN": -625}, "[1 -1 0], [0 1 -1]": {"HSE06": -438, "DD-r²SCAN": -448, "r²SCAN": -439}, "[1 0 -1]": {"HSE06": -401, "DD-r²SCAN": -414, "r²SCAN": -408}, "[1 0 1]": {"HSE06": -185, "DD-r²SCAN": -191, "r²SCAN": -190}}}}, {"charge": -1, "net_spin_μB": 1, "structure_in_HSE06": {"point_group_within_0.04_Å": "m", "in_words": "One Sn has 6 C at 1.99 to 2.18 Å and 1 O at 2.30 Å, and lies 0.58 Å from a site of C, which in the perfect crystal has 4 neighbours at a mean 1.53 Å. One O lies between the sites, with 2 C at 1.29 to 1.30 Å. One C has 1 O at 1.29 Å and 2 C at 1.44 Å, and lies 0.50 Å from a site of C, which in the perfect crystal has 4 neighbours at a mean 1.53 Å. A site of C, which in the perfect crystal has 4 neighbours at a mean 1.53 Å, is empty, with 1 Sn at 0.96 Å and 3 C at 1.69 to 1.72 Å from its middle. The host's other largest moves are C by 0.31 Å. The largest moments, in μB, are 0.22 on C and 0.22 on C.", "nearest_atoms_Å": ["Sn -0.87 0.03 -0.87", "C 0.45 0.84 0.45", "O 0.73 -0.38 0.73", "C 1.62 -0.72 1.62", "C -0.35 1.44 1.49", "C 1.49 1.44 -0.35", "C 0.65 -1.47 -1.31", "C -1.31 -1.47 0.65", "C -2.19 -0.66 -2.19", "C -0.16 1.41 -2.20", "C -2.20 1.41 -0.16"]}, "Bader_charges_and_volumes_in_HSE06": "Sn +1.86 e and 9.4 Å³; O -1.34 e and 6.8 Å³; C +0.25 e and 4.9 Å³", "elastic_dipole_eV": {"HSE06": [49.7, 69.7, 49.7, -0.3, -3.2, -0.3], "DD-r²SCAN": [50.0, 70.9, 50.0, -0.3, -3.2, -0.3], "r²SCAN": [48.9, 69.1, 48.9, -0.3, -3.3, -0.3]}, "relaxation_volume_Å3": {"HSE06": 19.2, "DD-r²SCAN": 19.4, "r²SCAN": 19.7}, "relaxation_volume_with_the_Fermi_level_at_the_conduction_band_Å3": {"HSE06": 18.3, "DD-r²SCAN": 18.5, "r²SCAN": 18.9}, "slopes_of_the_formation_energy": {"meV_per_%_of_biaxial_strain": {"(0 0 1), (1 0 0)": {"HSE06": -1074, "DD-r²SCAN": -1099, "r²SCAN": -1075}, "(0 1 0)": {"HSE06": -826, "DD-r²SCAN": -844, "r²SCAN": -829}}, "meV_per_%_of_strain_under_uniaxial_stress": {"[1 1 0], [0 1 1]": {"HSE06": -529, "DD-r²SCAN": -541, "r²SCAN": -528}, "[1 -1 0], [0 1 -1]": {"HSE06": -535, "DD-r²SCAN": -546, "r²SCAN": -533}, "[1 0 -1]": {"HSE06": -441, "DD-r²SCAN": -450, "r²SCAN": -442}, "[1 0 1]": {"HSE06": -377, "DD-r²SCAN": -385, "r²SCAN": -376}}}}], "levels": [{"transition": "(+1/0)", "above_the_valence_band_eV": {"HSE06": 1.53, "DD-r²SCAN": 1.72, "r²SCAN": 1.1}, "growth_of_its_distance_from_the_valence_band_meV_per_GPa": {"HSE06": -2, "DD-r²SCAN": -2, "r²SCAN": -2}, "growth_of_its_distance_from_the_conduction_band_meV_per_GPa": {"HSE06": 7, "DD-r²SCAN": 7, "r²SCAN": 7}}, {"transition": "(0/-1)", "above_the_valence_band_eV": {"HSE06": 2.73, "DD-r²SCAN": 2.75, "r²SCAN": 1.96}, "growth_of_its_distance_from_the_valence_band_meV_per_GPa": {"HSE06": 9, "DD-r²SCAN": 9, "r²SCAN": 9}, "growth_of_its_distance_from_the_conduction_band_meV_per_GPa": {"HSE06": -4, "DD-r²SCAN": -4, "r²SCAN": -4}}], "agreement_of_the_methods": "Each of the defect's volumes and slopes has 3 methods. Of the 26 that aren't close to zero, they agree on every sign, and their range is a median 3% of the largest size. They agree on the order of the charges' volumes.", "series_in_HSE06": {"hydrostatic_pressure": {"volume_change_%": [-1.5, 0.0, 1.5], "pressure_GPa": [7.27, 0.0, -6.85], "band_gap_eV": [5.366, 5.328, 5.291], "charge_+1": {"change_in_formation_energy_meV": [800, 0, -783], "the_same_at_the_conduction_band_meV": [838, 0, -820], "mean_distance_from_Sn_to_its_3_nearest_C_Å": [1.882, 1.889, 1.896], "mean_distance_from_O_to_its_2_nearest_C_Å": [1.435, 1.441, 1.447]}, "charge_0": {"change_in_formation_energy_meV": [788, 0, -770], "mean_distance_from_Sn_to_its_1_nearest_O_Å": [1.872, 1.878, 1.884], "mean_distance_from_O_to_its_2_nearest_C_Å": [1.38, 1.385, 1.391]}, "charge_-1": {"change_in_formation_energy_meV": [855, 0, -836], "mean_distance_from_Sn_to_its_6_nearest_C_Å": [2.068, 2.079, 2.089], "mean_distance_from_O_to_its_2_nearest_C_Å": [1.291, 1.295, 1.298]}, "(+1/0)_above_the_valence_band_eV": [1.517, 1.53, 1.543], "(0/-1)_above_the_valence_band_eV": [2.798, 2.731, 2.664]}, "biaxial_strain_on_(0 0 1)_unless_another_is_named": {"strain_%": [-2.0, -1.0, 0.0, 1.0, 2.0], "stress_GPa": [-26.73, -12.88, 0.0, 11.97, 23.08], "volume_change_per_unit_strain": 1.76, "band_gap_eV": [5.069, 5.2, 5.328, 4.952, 4.591], "rise_of_the_valence_top_beyond_its_mean_slope_meV": [146, 69, 0, 130, 254], "what_spin–orbit_coupling_would_add_to_that_rise_meV": [0, 0, 0, -5, -5], "charge_+1": {"plane": ["(0 1 0)", "(0 1 0)", null, "(0 0 1)", "(0 0 1)"], "change_in_formation_energy_meV": [1635, 818, 0, -882, -1759], "the_same_at_the_conduction_band_meV": [1376, 690, 0, -1258, -2496], "mean_distance_from_Sn_to_its_3_nearest_C_Å": [1.878, 1.883, 1.889, 1.898, 1.907], "mean_distance_from_O_to_its_2_nearest_C_Å": [1.414, 1.427, 1.441, 1.446, 1.45]}, "charge_0": {"plane": ["(0 1 0)", "(0 1 0)", null, "(0 0 1)", "(0 0 1)"], "change_in_formation_energy_meV": [1181, 591, 0, -1066, -2114], "mean_distance_from_Sn_to_its_1_nearest_O_Å": [1.874, 1.876, 1.878, 1.888, 1.898], "mean_distance_from_O_to_its_2_nearest_C_Å": [1.365, 1.375, 1.385, 1.39, 1.394]}, "charge_-1": {"plane": ["(0 1 0)", "(0 1 0)", null, "(0 0 1)", "(0 0 1)"], "change_in_formation_energy_meV": [1510, 758, 0, -1197, -2374], "mean_distance_from_Sn_to_its_6_nearest_C_Å": [2.058, 2.068, 2.079, 2.091, 2.105], "mean_distance_from_O_to_its_2_nearest_C_Å": [1.288, 1.291, 1.295, 1.299, 1.303]}, "(+1/0)_above_the_valence_band_eV": [1.077, 1.303, 1.53, 1.346, 1.175], "(0/-1)_above_the_valence_band_eV": [3.06, 2.898, 2.731, 2.6, 2.471]}, "uniaxial_stress_along_[1 1 0]_unless_another_is_named": {"strain_%": [-1.0, 0.0, 1.0], "stress_GPa": [-12.67, 0.0, 11.93], "volume_change_per_unit_strain": 0.87, "band_gap_eV": [5.247, 5.328, 5.13], "rise_of_the_valence_top_beyond_its_mean_slope_meV": [52, 0, 63], "what_spin–orbit_coupling_would_add_to_that_rise_meV": [-4, 0, -4], "charge_+1": {"direction": ["[1 0 1]", null, "[1 1 0]"], "change_in_formation_energy_meV": [360, 0, -540], "the_same_at_the_conduction_band_meV": [279, 0, -738], "mean_distance_from_Sn_to_its_3_nearest_C_Å": [1.888, 1.889, 1.893], "mean_distance_from_O_to_its_2_nearest_C_Å": [1.438, 1.441, 1.444]}, "charge_0": {"direction": ["[1 0 1]", null, "[1 1 0]"], "change_in_formation_energy_meV": [182, 0, -628], "mean_distance_from_Sn_to_its_1_nearest_O_Å": [1.88, 1.878, 1.879], "mean_distance_from_O_to_its_2_nearest_C_Å": [1.384, 1.385, 1.388]}, "charge_-1": {"direction": ["[1 0 1]", null, "[1 -1 0]"], "change_in_formation_energy_meV": [326, 0, -596], "mean_distance_from_Sn_to_its_6_nearest_C_Å": [2.075, 2.079, 2.085], "mean_distance_from_O_to_its_2_nearest_C_Å": [1.292, 1.295, 1.297]}, "(+1/0)_above_the_valence_band_eV": [1.352, 1.53, 1.443], "(0/-1)_above_the_valence_band_eV": [2.876, 2.731, 2.763]}}, "run_times": ["r²SCAN relaxation and search for lower states of the perfect supercell, in the DFT code (256 atoms): 198 s on 8 vCPUs (AMD EPYC).", "r²SCAN relaxation, in the DFT code, 4 runs (256 atoms): 77 to 512 s each on 8 vCPUs (AMD EPYC, AMD EPYC 9755, Intel Xeon).", "HSE06 relaxation and search for lower states of the perfect supercell, in the DFT code (256 atoms): 982 s on 8 vCPUs (AMD EPYC).", "HSE06 relaxation and search for lower states, in the DFT code, 3 runs (256 atoms): 32 to 33 s each on one H100.", "HSE06 relaxations and searches for lower states under strain of the perfect supercell, in the DFT code, 5 runs (256 atoms): 34 to 77 s each on one H200.", "HSE06 relaxations and searches for lower states under strain of the perfect supercell, in the DFT code (256 atoms): 67 s on one H100.", "HSE06 relaxations and searches for lower states under strain, in the DFT code, 3 runs (256 atoms): 151 to 169 s each on one H100.", "DD-r²SCAN relaxation and search for lower states of the perfect supercell, in the DFT code (256 atoms): 31 s on one H200.", "DD-r²SCAN relaxation and search for lower states, in the DFT code, 3 runs (256 atoms): 31 to 36 s each on one H100.", "r²SCAN relaxation and search for lower states, in the DFT code, 3 runs (256 atoms): 109 to 360 s each on 8 vCPUs (AMD EPYC, AMD EPYC 9755)."]}